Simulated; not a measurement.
{"formula": "Ni3Bi2Te2", "space_group": "C2/m", "property": "Bader charges", "method": {"name": "r²SCAN+rVV10, with Bader's analysis of the density", "program": "our DFT code", "known_error": "In our tests on over 100 crystals, our DFT code's and VASP's mean charges of an element differed by 0.01 e in the median, and by about 0.3 e at most, in perchlorates, where our DFT code's match a calculation with all the electrons."}, "notes": ["Sites are numbered by element in the order of the structure's list, and are given only where an element's atoms differ by 0.05 e or more.", "A Bader charge is not an oxidation state: in a salt it's usually smaller, and in an alloy it also counts how the atoms share the space.", "Our own script averages the atoms' charges, and gives any maximum of the density on a bond between two like atoms of a non-metal or metalloid to those atoms.", "Electrons between the atoms, as in an electride, count as an atom's unless the density has a maximum there.", "The values leave out spin–orbit coupling."], "values": {"mean_charges_e": {"Ni": -0.12, "Bi": 0.42, "Te": -0.25}, "charges_of_unlike_sites_e": {"Ni1": -0.09, "Ni2": -0.11, "Ni3": -0.15}, "mean_basin_volumes_Å3": {"Ni": 12.7, "Bi": 26.8, "Te": 31.1}}, "structure": {"cell": {"a": 10.846, "b": 8.168, "c": 8.791, "beta": 127.65}, "sites": [["Ni", "4e", 0.25, 0.25, 0], ["Ni", "4g", 0, 0.2469, 0], ["Ni", "4i", 0.2009, 0, 0.1418], ["Bi", "4i", 0.0121, 0, 0.7774], ["Bi", "4i", 0.4696, 0, 0.1811], ["Te", "8j", 0.2229, 0.235, 0.6948]], "relaxed_in": "r²SCAN+rVV10", "starting_structure": "a guess, made by putting other elements into another crystal's structure, and relaxing or resizing it with learned potentials"}, "ground_state": {"method": "r²SCAN+rVV10", "program": "our DFT code", "energy_above_hull_meV_per_atom": 19, "magnetic_order": "none"}, "run_times": {"this_property": ["Our DFT code, r²SCAN+rVV10 single point with Bader charges (14 atoms, 288 k-points): 31 s on 16 vCPUs (AMD EPYC)."]}}